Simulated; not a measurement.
{"formula": "NaEu4S5", "space_group": "I4/m", "property": "plasma frequency and Fermi velocity", "method": {"name": "r²SCAN+rVV10", "program": "The DFT code and BoltzTraP2 26.3.1", "known_error": "In our tests on 28 metals, its plasma frequencies missed the measured ones by 13% in the median and were mostly too high, most of all in the magnets Fe and FeSn, at 1.7 and 2.6 times the measured."}, "notes": ["BoltzTraP2 interpolated the bands from 352 irreducible k-points. The sums over the Fermi surface are at 300 K, without spin–orbit coupling. The plasma frequency is Drude's, unscreened. All electrons are taken to have one mean free path λ, which isn't calculated. Correlations that make electrons heavier are left out.", "These are the figures of the magnetic order that is given, and can change much with that order.", "The remaining notes are on the crystal's structure and ground state.", "r²SCAN can make the volume of a compound of divalent Eu 5% too small."], "caution": "Some of these results are doubtful; see the notes after them.", "values": {"plasma_frequency_eV": 0.84, "rms_fermi_velocity_1e5_m_per_s": 0.76, "resistivity_times_mean_free_path_1e-16_ohm_m2": 58.0, "lowest_plasma_frequency_eV": 0.7, "highest_plasma_frequency_eV": 1.06, "resistivity_times_mean_free_path_along_best_axis_1e-16_ohm_m2": 37.4, "resistivity_times_mean_free_path_along_worst_axis_1e-16_ohm_m2": 80.0, "spin_polarisation_of_current_percent": 100}, "structure": {"cell": {"a": 9.199, "c": 5.802}, "sites": [["Na", "2a", 0, 0, 0], ["Eu", "8h", 0.2035, 0.3986, 0], ["S", "2b", 0, 0, 0.5], ["S", "8h", 0.1021, 0.6937, 0]], "relaxed_in": "r²SCAN+rVV10", "starting_structure": "a guess, made by putting other elements into another crystal's structure, and relaxing or resizing it with learned potentials"}, "ground_state": {"method": "r²SCAN+rVV10", "program": "dft", "energy_above_hull_meV_per_atom": 0, "magnetic_order": "ferromagnetic"}, "notes_on_the_results": {"notes": ["The plasma frequency is 0.70 eV in the ab plane and 1.06 along c, with a root mean square of 0.84.", "The resistivity times λ is 80.0 × 10⁻¹⁶ Ω m² in the ab plane and 37.4 along c, with a harmonic mean of 58.0.", "The mean plasma frequency is 0.84 eV for the majority spin and 0.00 eV for the minority spin, which add in squares. In these sums the two spins have 1.13 and 0.00 states per eV and atom. With one relaxation time, the current's spin polarisation is 100%, in favour of the majority spin.", "r²SCAN+rVV10 puts europium's filled 4f states too high, so the real crystal may be a semiconductor, with no Fermi surface.", "The remaining notes are on the crystal's structure and ground state.", "r²SCAN puts europium's filled 4f states too high, which often closes a gap, and then makes its magnetic order unreliable. In that functional the crystal's electrons nearly fill whole bands, so the real one may well be a semiconductor.", "r²SCAN+rVV10 can choose the wrong magnetic order in a metal."]}, "run_times": {"this_property": ["r²SCAN+rVV10 single point with band energies, 5 runs (10 atoms, 360 k-points, spin-polarised): from 26 s (bands at 50 k-points) to 1.8 min (bands at 320 k-points) on 16 vCPUs (Intel Xeon), summing to 4.5 min.", "BoltzTraP2, band interpolation and Boltzmann transport, 3 runs (10 atoms, 27 bands): from 10 s (125 irreducible k-points) to 11 s (352 irreducible k-points) on 4 vCPUs (AMD EPYC), summing to 32 s.", "Together these used 74 vCPU-minutes."]}}